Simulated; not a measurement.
{"series": "Adsorption of ammonia and the methylamines on β-Si₃N₄(0001) with 6.0 F and 6.0 NH per nm²", "what_changes": "the number of methyl groups", "about": "These values are gathered from the members' own records, and the series may have further members that aren't given here. A pair of members is compared in the methods that have both. The methods disagree on it if two put it in opposite orders, each by more than any stated margin, and it's otherwise too close to tell if one is within that margin. Signs are counted likewise. A percentage is null where the mean size is within the margin. Agreement between methods doesn't show that they're right.", "quantities": [{"quantity": "adsorption energy, in eV", "methods_and_checks": ["Plane-wave PAW DFT, with one adsorbate in a periodic slab's cell. A learned potential proposed the poses, r²SCAN+rVV10 relaxed the best, and the other functionals took its lowest structure, which they relaxed again on metals and left as it was elsewhere, so another form may be lower in them. Each value is for the lowest structure found in which the adsorbate stays whole, counted from the clean slab and the free adsorbate, and is negative for binding. A member that reacted in every start, or in effect in its lowest structure, is missing. Reactions weren't searched for and no barrier was calculated, so a member with no remark on a lower product may be only metastable too. Members can also differ in their cell, as each one's coverage shows, and unlike surfaces in their slab's thickness and in how fully they're ended."], "members": [{"member": "NH3", "note": "0.7 per nm²; no bond to the surface; its class is unchecked against measurements", "r²SCAN+rVV10": -0.44, "rev-vdW-DF2": -0.39, "RPBE-D3": -0.41, "HSE06-D3": -0.42, "ωB97M-V": -0.44}, {"member": "HNMe2", "note": "0.7 per nm²; hydrogen-bonded; its class is unchecked against measurements", "r²SCAN+rVV10": -0.54, "rev-vdW-DF2": -0.5, "RPBE-D3": -0.5, "HSE06-D3": -0.55, "ωB97M-V": -0.53}, {"member": "NMe3", "note": "0.7 per nm²; no bond to the surface; its class is unchecked against measurements", "r²SCAN+rVV10": -0.54, "rev-vdW-DF2": -0.46, "RPBE-D3": -0.5, "HSE06-D3": -0.52, "ωB97M-V": -0.57}], "agreement": {"margin": 0.05, "all methods": {"on_each_member's_sign": {"agree": 3, "disagree": 0}, "on_each_pair's_order": {"agree": 2, "disagree": 0, "too_close_to_tell": 1}}, "rev-vdW-DF2 against r²SCAN+rVV10": {"on_each_member's_sign": {"agree": 3, "disagree": 0}, "on_each_pair's_order": {"agree": 2, "disagree": 0, "too_close_to_tell": 1}, "mean_difference": 0.0567, "mean_absolute_difference_as_percent_of_the_mean_size": 11.2, "mean_absolute_difference_in_changes_between_members_as_percent_of_their_mean_size": 40.0}, "RPBE-D3 against r²SCAN+rVV10": {"on_each_member's_sign": {"agree": 3, "disagree": 0}, "on_each_pair's_order": {"agree": 2, "disagree": 0, "too_close_to_tell": 1}, "mean_difference": 0.0367, "mean_absolute_difference_as_percent_of_the_mean_size": 7.2, "mean_absolute_difference_in_changes_between_members_as_percent_of_their_mean_size": 10.0}, "HSE06-D3 against r²SCAN+rVV10": {"on_each_member's_sign": {"agree": 3, "disagree": 0}, "on_each_pair's_order": {"agree": 2, "disagree": 0, "too_close_to_tell": 1}, "mean_difference": 0.01, "mean_absolute_difference_as_percent_of_the_mean_size": 3.3, "mean_absolute_difference_in_changes_between_members_as_percent_of_their_mean_size": 30.0}, "ωB97M-V against r²SCAN+rVV10": {"on_each_member's_sign": {"agree": 3, "disagree": 0}, "on_each_pair's_order": {"agree": 2, "disagree": 0, "too_close_to_tell": 1}, "mean_difference": -0.00667, "mean_absolute_difference_as_percent_of_the_mean_size": 2.6, "mean_absolute_difference_in_changes_between_members_as_percent_of_their_mean_size": 40.0}}}]}